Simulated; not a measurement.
{"property": "energy of slip along a plane", "host": "WSi2", "host_structure": "C11b", "slip": "slip by [1 0 0] on (0 1 3)", "series": ["The slip by [1 0 0] on (0 1 3) in C11b crystals", "Slip in C11b WSi2"], "definition": "It's the generalised stacking-fault energy: the excess over the perfect crystal, for each unit of area, as the crystal above a plane slips on that below. Its highest value is the unstable fault energy, and isn't a dislocation's Peierls barrier. On the straight path the atoms and the cell relax only along the normal. Its second half mirrors its first. On the free path they also relax sideways, at right angles to the vector. No atom relaxes along the vector, and the plane keeps its smallest cell, so a lower route may exist. Where the plane has unlike gaps between its layers of atoms, the curve is for one of them, which the structure shows.", "method": "r²SCAN, with plane waves and PAW, in a leaning periodic cell of 33 atoms with no vacuum, and one slip plane in its 22 Å. The learned potential PET-MAD mapped 121 shifts, up to 1.1 Å to either side of the straight path. Its lowest route gave the free path's starts. The plane waves faded out smoothly about a cutoff of 330 eV, with Gaussian smearing of 0.2 eV, and energies are taken to zero width. It was relaxed on 10×5×1 k-points, and its energy is on 17×9×2 (generalised). The DFT code's search for lower electronic states ran on each final structure, on the coarser mesh, and included magnetic ones. PBEsol, RPBE and LDA repeated the highest points as single points on r²SCAN's structures, at 330, 330 and 330 eV. The structures were scaled by 0.999 for PBEsol, 1.011 for RPBE and 0.993 for LDA, which brings the pure host to that functional's own volume. There is no spin–orbit coupling, and no vibration or temperature. Neighbours are listed out to 3.15 Å, or to 1.22 times the nearest one's distance if that is more.", "known_errors": "The energy of slip hasn't been checked against measurements. Cells half as long again moved six curves' tops by 0.3% on average. A search on a wider grid, with about four times the points, found no lower unbroken path for any of 20 curves drawn at random.", "geometry_r2SCAN": {"vector_in_the_printed_cells_ang": [-3.211, 0.0, 0.0], "its_length_ang": 3.211, "gap_between_the_atomic_planes_ang": 2.003}, "straight_path": {"highest_energy_mJ_per_m2": {"r2SCAN": 3319, "PBEsol": 3149, "RPBE": 2877, "LDA": 3192}, "agreement": "The methods agree on the sign. They span 442, or 14% of their mean size.", "its_share_of_the_vector": 0.5, "steepest_slope_r2SCAN_GPa": 31.62, "curve_r2SCAN": {"share_of_the_vector": [0.083, 0.167, 0.25, 0.333, 0.417, 0.5], "energy_mJ_per_m2": [288, 990, 1825, 2594, 3134, 3319], "restoring_stress_GPa": [20.26, 30.2, 30.72, 24.88, 13.85, 0.0], "expansion_along_the_normal_ang": [0.03, 0.1, 0.18, 0.28, 0.39, 0.43], "shortest_distance_across_the_plane_ang": ["W–Si 2.49", "Si–Si 2.42", "Si–Si 2.38", "Si–Si 2.38", "Si–Si 2.41", "Si–Si 2.44"]}, "at_the_highest_point_r2SCAN": {"on_the_coarser_mesh_mJ_per_m2": 3310, "nearest_inequivalent_atoms": [{"element": "W", "height_ang": -3.24, "neighbours_ang": "1 Si at 2.560, 7 Si at 2.612, 2 Si at 2.630", "bader_charge_e": 0.15}, {"element": "Si", "height_ang": -3.22, "neighbours_ang": "2 Si at 2.553, 1 W at 2.582, 1 Si at 2.604, 2 W at 2.611, 2 Si at 2.629, 2 W at 2.637", "bader_charge_e": -0.02}, {"element": "Si", "height_ang": -3.2, "neighbours_ang": "1 Si at 2.573, 2 W at 2.581, 2 W at 2.611, 2 Si at 2.629, 1 W at 2.639, 2 Si at 2.652", "bader_charge_e": -0.08}, {"element": "Si", "height_ang": -1.28, "neighbours_ang": "1 W at 2.545, 2 Si at 2.553, 1 W at 2.560, 2 W at 2.611, 2 Si at 2.630", "bader_charge_e": -0.18}, {"element": "W", "height_ang": -1.23, "neighbours_ang": "1 Si at 2.545, 3 Si at 2.581, 4 Si at 2.611", "bader_charge_e": 0.2}, {"element": "Si", "height_ang": -1.2, "neighbours_ang": "1 Si at 2.444, 1 Si at 2.573, 2 W at 2.611, 2 Si at 2.630, 2 W at 2.630", "bader_charge_e": -0.06}], "cell_ang": [[3.211, 0.0, 0.0], [1.606, 6.199, 0.0], [-1.606, -2.653, 22.666]], "atoms_ang": ["Si 3.211 5.762 0.960", "W 1.606 3.704 0.966", "Si 3.211 1.645 0.975", "Si 3.211 3.267 2.985", "W 1.606 1.208 2.986", "Si 1.606 5.348 3.005", "Si 0.000 0.772 5.006", "W 3.211 4.912 5.013", "Si 1.606 2.853 5.021", "Si 1.606 4.475 7.058", "W 3.211 2.416 7.037", "Si 1.606 0.357 7.076", "Si 1.606 1.980 9.074", "W 0.000 -0.079 9.049", "Si 3.211 4.061 8.999", "Si 0.000 -0.516 11.556", "W 3.211 3.625 11.506", "Si 1.606 1.566 11.482", "Si 1.606 3.188 13.479", "W 0.000 1.129 13.518", "Si 1.606 -0.930 13.497", "Si 1.606 0.693 15.534", "W 0.000 -1.366 15.542", "Si 3.211 2.774 15.549", "Si 1.606 -1.803 17.551", "W 1.606 2.337 17.569", "Si 0.000 0.278 17.570", "Si 0.000 1.901 19.580", "W 1.606 -0.158 19.589", "Si 0.000 -2.217 19.595", "Si 0.000 -0.595 21.601", "W 3.211 3.545 21.611", "Si 1.606 1.487 21.620"]}}, "free_path": "It leapt 0.9 Å sideways between two points, past a ridge that wasn't calculated, so it gives no barrier.", "perfect_crystal_r2SCAN": {"space_group": "I4/mmm (139)", "unstrained_cell_to_which_the_indices_refer": {"a_ang": 3.211, "b_ang": 3.211, "c_ang": 7.804, "alpha": 90.0, "beta": 90.0, "gamma": 90.0}, "bulk_modulus_at_fixed_shape_and_sites_GPa": 237, "atoms": [{"element": "Si", "neighbours_ang": "1 Si at 2.578, 5 W at 2.611, 4 Si at 2.629", "bader_charge_e": -0.04}, {"element": "W", "neighbours_ang": "10 Si at 2.611", "bader_charge_e": 0.08}]}, "run_times": ["r²SCAN relaxation of the perfect crystal, in the DFT code (3 atoms): 45 s on 8 vCPUs (AMD EPYC).", "a search of paths of slip on the learned potential PET-MAD (18 atoms): 27 s on 16 vCPUs (AMD EPYC).", "r²SCAN single points of the perfect crystal, in the DFT code (33 atoms): 115 s on 8 vCPUs (AMD EPYC).", "r²SCAN relaxations and single points along a slip, in the DFT code, 19 runs (33 atoms): 76 to 192 s each on 16 vCPUs (AMD EPYC).", "PBEsol search for the perfect crystal's volume, in the DFT code (3 atoms): 11 s on 8 vCPUs (AMD EPYC).", "PBEsol single points on r²SCAN's structures, in the DFT code (33 atoms): 102 s on 16 vCPUs (AMD EPYC).", "RPBE search for the perfect crystal's volume, in the DFT code (3 atoms): 21 s on 8 vCPUs (AMD EPYC).", "RPBE single points on r²SCAN's structures, in the DFT code (33 atoms): 102 s on 16 vCPUs (AMD EPYC).", "LDA search for the perfect crystal's volume, in the DFT code (3 atoms): 15 s on 8 vCPUs (AMD EPYC).", "LDA single points on r²SCAN's structures, in the DFT code (33 atoms): 124 s on 16 vCPUs (AMD EPYC)."]}